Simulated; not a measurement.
{"series": "Core-level shifts of the host's atoms around a guest on a site of Si next to Ge on a site of Si in 4H-SiC", "what_changes": "the guest and the charge, and with them at times the shape or the kind of site", "about": "These values are gathered from the members' own records, and the series may have further members that aren't given here. A pair of members is compared in the methods that have both. The methods disagree on it if two put it in opposite orders, each by more than any stated margin, and it's otherwise too close to tell if one is within that margin. Signs are counted likewise. A percentage is null where the mean size is within the margin. Agreement between methods doesn't show that they're right.", "quantities": [{"quantity": "the C 1s shift of any C that is bonded to H, or else of the defect's own C, or else of the one whose bonds it changes most, or if our count of bonds finds none, of the one within 5.5 Å that has the largest initial-state shift, against its own site in the perfect crystal (or, if it's on none, the mean of the sites), in eV", "methods_and_checks": ["Each is a ΔSCF shift in VASP, with a whole core hole, on r²SCAN's structure in a cell of 160 sites, and is positive for a higher binding energy. A small v is a vacancy. This method missed its lab check: r²SCAN's shifts of hosts' atoms were a mean 56% off those measured for the same bonds at surfaces, at interfaces and in films, mostly too large at charged defects and too small at neutral ones, and its shifts of guests were 89% off. That of Si–H in silicon had the wrong sign, and no metal's line was checked."], "members": [{"member": "As_Si–Ge_Si(+1)", "note": "The C is on or near a site of its own, 1.9 Å from the nearest part of the defect, and has 2 Si at 1.89 Å, 1 As at 1.91 Å and 1 Ge at 1.98 Å. The site of Si that holds As is of kind 1 of 2, which has 4 C at 1.88 to 1.89 Å in the perfect crystal. The site of Si that holds Ge is of kind 2 of 2, which has 4 C at 1.89 to 1.90 Å in the perfect crystal.", "r²SCAN": 1.13, "HSE06": 1.16, "PBEsol": 1.1}, {"member": "B_Si–Ge_Si(-1)", "note": "The C is on or near a site of its own, 1.7 Å from the nearest part of the defect, and has 1 B at 1.74 Å, 2 Si at 1.88 Å and 1 Ge at 1.96 Å. The site of Si that holds Ge is of kind 2 of 2, which has 4 C at 1.89 to 1.90 Å in the perfect crystal. The site of Si that holds B is of kind 2 of 2, which has 4 C at 1.89 to 1.90 Å in the perfect crystal.", "r²SCAN": -0.54, "HSE06": -0.54, "PBEsol": -0.5}, {"member": "Be_Si–Ge_Si(-2)", "note": "The C is on or near a site of its own, 1.9 Å from the nearest part of the defect, and has 2 Si at 1.83 Å, 1 Be at 1.87 Å and 1 Ge at 1.91 Å. The site of Si that holds Ge is of kind 2 of 2, which has 4 C at 1.89 to 1.90 Å in the perfect crystal. The site of Si that holds Be is of kind 2 of 2, which has 4 C at 1.89 to 1.90 Å in the perfect crystal.", "r²SCAN": -1.68, "HSE06": -1.68, "PBEsol": -1.58}, {"member": "Ge_Si–Ge_Si(0)", "note": "The C is on or near a site of its own, 1.9 Å from the nearest part of the defect, and has 2 Si at 1.86 to 1.87 Å and 2 Ge at 1.94 to 1.95 Å. The site of Si that holds Ge is of kind 2 of 2, which has 4 C at 1.89 to 1.90 Å in the perfect crystal. The site of Si that holds Ge is of kind 2 of 2, which has 4 C at 1.89 to 1.90 Å in the perfect crystal.", "r²SCAN": 0.07, "HSE06": 0.07, "PBEsol": 0.09}], "agreement": {"margin": 0.1, "all methods": {"on_each_member's_sign": {"agree": 3, "disagree": 0, "too_close_to_tell": 1}, "on_each_pair's_order": {"agree": 6, "disagree": 0}}, "HSE06 against r²SCAN": {"on_each_member's_sign": {"agree": 3, "disagree": 0, "too_close_to_tell": 1}, "on_each_pair's_order": {"agree": 6, "disagree": 0}, "mean_difference": 0.0075, "mean_absolute_difference_as_percent_of_the_mean_size": 0.9, "mean_absolute_difference_in_changes_between_members_as_percent_of_their_mean_size": 1.0}, "PBEsol against r²SCAN": {"on_each_member's_sign": {"agree": 3, "disagree": 0, "too_close_to_tell": 1}, "on_each_pair's_order": {"agree": 6, "disagree": 0}, "mean_difference": 0.0325, "mean_absolute_difference_as_percent_of_the_mean_size": 5.6, "mean_absolute_difference_in_changes_between_members_as_percent_of_their_mean_size": 4.5}}}]}